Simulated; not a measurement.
{"title": "Diffusion of Cr through IrSi, as an interstitial", "series": ["Cr in silicides, between the sites", "Guests in IrSi, between the sites"], "method": "Plane-wave PAW DFT in our DFT code, in a neutral periodic cell of the ideal crystal, of fixed size, at 0 K, with no zero-point energy or spin–orbit coupling. The learned potential PET-OMat-S 1.0 proposed starting structures, and gives none of the values. r²SCAN relaxed them with quicker settings: a 2×2×2 k-mesh, a smearing of 0.2 eV, coarser grids, larger cores for a host's late metals, and plane waves that fade out around 390 eV. r²SCAN's energies are single points at those structures, on a 6×6×5 mesh (interpolated from a coarser one) with that cutoff at 570 eV and a search for lower electronic and magnetic states, and are extrapolated from a smearing of 0.1 eV to none. PBEsol, RPBE and optB86b-vdW gave single points on the coarse mesh, with spin only where r²SCAN has moments and with those structures stretched to each one's own lattice, and take r²SCAN's correction for the mesh.", "search": "The potential found 16 forms and tried 57 paths between them. r²SCAN then made 22 relaxations, screened the saddles that could matter by single points, and made 11 climbing-image elastic bands, from bent starts. No saddle's vibrations were calculated. The search lets the guest push out a host atom that stays near, but adds no other defect to the ideal crystal. This is diffusion through the perfect lattice, while in a real film grain boundaries are often much faster.", "definitions": "The migration barrier is the highest saddle of the lowest path found on which the guest can travel without end, over the defect's lowest form. The highest saddle over the guest's own element is the solution energy plus the barrier. The guest comes from body-centred cubic Cr, begun antiferromagnetic, whose atoms' moments, in μB, are 2.5 in r²SCAN, 0.0 in PBEsol, 1.4 in RPBE and 0.8 in optB86b-vdW. A relaxation volume is by how much the defect would swell the crystal at a fixed shape (which the bulk modulus also assumes), and directions are on the conventional cell's three axes.", "known_errors": "Interstitials' barriers in compounds haven't been checked against measurements. In tests, a final mesh 1.6 times as dense moved 9 barriers by 0.01 eV on average (0.4% of their size, and 0.03 eV at most), and 21 vacancies' formation energies by 0.03 eV on average (1.4% of their size, and 0.13 eV at most). Cells of twice the size moved 14 barriers by 0.09 eV on average (3.0% of their size, and 0.39 eV at most), and 12 vacancies' formation energies by 0.07 eV on average (2.3% of their size, and 0.29 eV at most). VASP in our DFT code's place moved 7 barriers by 0.01 eV on average (0.3% of their size, and 0.02 eV at most), and 4 vacancies' formation energies by 0.01 eV on average (0.3% of their size, and 0.02 eV at most). The search can miss a lower path or form. Of 53 routes that a test searched again, twice as hard and with other potentials, 4 ended with a saddle or a resting form over 0.1 eV lower, and 2 with one that much higher, by up to 23% of the barrier. ", "host": {"name": "IrSi", "structure": "MnP type", "space_group": "Pnma (62)", "r²SCAN lattice constants, Å": [5.54, 3.259, 6.265], "r²SCAN bulk modulus, GPa": 242, "supercell": "96 sites, at least 11.61 Å from their images", "formation energy, eV per atom": {"r²SCAN": -0.73, "PBEsol": -0.73, "RPBE": -0.66, "optB86b-vdW": -0.65}, "r²SCAN mean Bader charges, e": {"Ir": -1.32, "Si": 1.32}, "r²SCAN chemical potentials, in eV from the pure elements'": {"Ir-rich": {"Ir": 0.0, "Si": -1.46}, "Si-rich": {"Ir": -1.46, "Si": 0.0}}}, "values": {"migration barrier, eV": {"r²SCAN": 1.61, "PBEsol": 1.95, "RPBE": 1.79, "optB86b-vdW": 2.03}, "solution energy, eV": {"r²SCAN": 1.97, "PBEsol": 2.07, "RPBE": 1.73, "optB86b-vdW": 1.73}, "highest saddle over the guest's own element, eV": {"r²SCAN": 3.58, "PBEsol": 4.02, "RPBE": 3.52, "optB86b-vdW": 3.75}, "directions": "That barrier is for travel along [0 1 0] or any equivalent.", "migration barrier within the (1 0 0) plane or any equivalent, eV": {"r²SCAN": 1.67, "PBEsol": 1.98, "RPBE": 1.81, "optB86b-vdW": 2.03}, "migration barrier in all three dimensions, eV": {"r²SCAN": 2.0, "PBEsol": 2.15, "RPBE": 1.99, "optB86b-vdW": 2.11}, "agreement": "r²SCAN, PBEsol, RPBE and optB86b-vdW put the migration barrier from 1.61 to 2.03 eV, a spread of 26% of r²SCAN's value."}, "rates": {"about": "Each is log₁₀ of a rate in s⁻¹, as ν exp(−E/kT) with that functional's energy. ν is 5.1 THz, the frequency in a sine-shaped well of the limiting hop's r²SCAN height, length and mass. That leaves out the entropy and the number of equivalent hops, which can add two or more decades, and an error of 0.1 eV is 0.75 decades at 400 °C.", "one interstitial's passages over the highest saddle": {"100 °C": {"r²SCAN": -9.0, "PBEsol": -13.6, "RPBE": -11.4, "optB86b-vdW": -14.7}, "400 °C": {"r²SCAN": 0.7, "PBEsol": -1.9, "RPBE": -0.7, "optB86b-vdW": -2.5}, "800 °C": {"r²SCAN": 5.2, "PBEsol": 3.6, "RPBE": 4.3, "optB86b-vdW": 3.2}}}, "the lowest form, in r²SCAN": {"form": "The guest lies off the sites, 1.94 Å from the nearest.", "guest's nearest atoms' distances, Å": {"Si": [2.28, 2.28, 2.33, 2.36], "Ir": [2.5, 2.5, 2.53, 2.54, 2.57, 2.63]}, "guest's Bader charge, e": 0.73, "guest's Bader volume, Å³": 8.4, "guest's moment, μB": 1.83, "relaxation volume, Å³": 15.8, "atoms around the guest (x y z from it, Å)": "Si 0.14 1.91 -1.23; Si 0.14 -1.91 -1.23; Si -0.78 0.00 2.20; Si 2.36 0.00 -0.07; Ir 1.16 -1.87 1.18; Ir 1.16 1.87 1.18; Ir -1.61 -1.84 0.68; Ir -1.61 1.84 0.68; Ir -1.68 0.00 -1.94; Ir 1.06 0.00 -2.41; Si -3.37 0.00 -0.20"}, "the highest saddle, in r²SCAN": {"on a hop in which": "an atom of Si moves 1.98 Å and the guest moves 1.87 Å", "guest's nearest atoms' distances, Å": {"Si": [2.37, 2.46, 2.78, 2.82], "Ir": [2.45, 2.54, 2.62, 2.67, 3.01]}, "guest's Bader charge, e": 0.94, "guest's Bader volume, Å³": 10.1, "guest's moment, μB": 2.89, "relaxation volume, Å³": 17.1, "atoms around the guest (x y z from it, Å)": "Si -0.53 -0.49 2.25; Ir 0.88 -0.74 -2.17; Si 2.14 1.03 -0.65; Ir -1.98 -0.67 -1.44; Ir 0.81 1.46 2.02; Ir -1.95 1.24 1.33; Si -0.19 2.75 0.31; Si 1.81 -2.12 -0.42; Ir 0.85 -2.29 1.77; Si -0.92 0.99 -2.86; Ir -1.91 -2.25 1.34; Ir 0.82 2.57 -1.88; Ir -1.95 2.55 -1.36"}, "path": {"about": "Energies here are r²SCAN's with the quicker settings, over form A, which is the lowest with the final ones. These hops can be repeated without end, and each round advances the guest by 3.26 Å along [0 1 0] on average.", "forms": {"A": {"energy, eV": 0.0, "form": "The guest lies off the sites, 1.94 Å from the nearest."}, "B": {"energy, eV": 1.44, "form": "The guest is on a site of Si, 0.19 Å from its centre. An atom of Si lies off the sites, 2.33 Å from the guest."}}, "hops": [{"from": "A", "to": "B", "in which": "an atom of Si moves 1.98 Å and the guest moves 1.87 Å", "top, eV": 1.6}, {"from": "B", "to": "A", "in which": "an atom of Si moves 1.98 Å and the guest moves 1.87 Å", "top, eV": 1.6}]}, "run_times": ["r²SCAN relaxation of the perfect supercell, in our DFT code (96 atoms): 40 s on 16 vCPUs (AMD EPYC).", "r²SCAN single points at the full cutoff, on the fine mesh with a search for lower electronic states, and on the coarse mesh, in our DFT code, 5 runs (96 to 97 atoms): 26 to 37 s each on one H100.", "single points in PBEsol, RPBE, optB86b-vdW, in our DFT code, 2 runs (96 to 97 atoms): 12 to 75 s each on one H100.", "relaxations of a reference crystal or molecule in each functional, in our DFT code, 8 runs (1 to 8 atoms): 8 to 105 s each on 8 vCPUs (AMD EPYC, AMD EPYC 9755).", "a search for forms and paths with the learned potential PET-OMat-S 1.0, which only proposes structures, 2 runs (97 atoms): 745 to 1,103 s each on 8 vCPUs (AMD EPYC).", "a stretch of the search for the lowest path, which is many r²SCAN relaxations and elastic bands, in our DFT code (97 atoms): 599 s on one H100."]}